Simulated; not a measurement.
{"formula": "Ca2Pd7Si4", "space_group": "Pmn2_1", "property": "Bader charges", "method": {"name": "r²SCAN, with Bader's analysis of the density", "program": "our DFT code", "known_error": "In our tests on over 100 crystals, our DFT code's and VASP's mean charges of an element differed by 0.01 e in the median, and by about 0.3 e at most, in perchlorates, where our DFT code's match a calculation with all the electrons."}, "notes": ["Sites are numbered by element in the order of the structure's list, and are given only where an element's atoms differ by 0.05 e or more.", "A Bader charge is not an oxidation state: in a salt it's usually smaller, and in an alloy it also counts how the atoms share the space.", "Our own script averages the atoms' charges, and gives any maximum of the density on a bond between two like atoms of a non-metal or metalloid to those atoms.", "Electrons between the atoms, as in an electride, count as an atom's unless the density has a maximum there."], "values": {"mean_charges_e": {"Ca": 1.43, "Pd": -0.67, "Si": 0.46}, "charges_of_unlike_sites_e": {"Pd1": -0.82, "Pd2": -0.67, "Pd3": -0.68, "Pd4": -0.6, "Pd5": -0.6, "Pd6": -0.62, "Pd7": -0.7, "Si1": 0.49, "Si2": 0.56, "Si3": 0.51, "Si4": 0.28}, "mean_basin_volumes_Å3": {"Ca": 13.2, "Pd": 19.1, "Si": 14.4}}, "structure": {"cell": {"a": 3.94, "b": 9.863, "c": 11.213}, "sites": [["Ca", "2a", 0, 0.049, 0], ["Ca", "2a", 0, 0.4439, 0.2264], ["Pd", "2a", 0, 0.079, 0.6936], ["Pd", "2a", 0, 0.192, 0.4246], ["Pd", "2a", 0, 0.3986, 0.931], ["Pd", "2a", 0, 0.441, 0.5341], ["Pd", "2a", 0, 0.7461, 0.1043], ["Pd", "2a", 0, 0.7819, 0.3463], ["Pd", "2a", 0, 0.805, 0.7378], ["Si", "2a", 0, 0.0286, 0.2733], ["Si", "2a", 0, 0.3146, 0.7273], ["Si", "2a", 0, 0.6525, 0.9129], ["Si", "2a", 0, 0.6884, 0.5463]], "relaxed_in": "r²SCAN", "starting_structure": "a guess, made by putting other elements into another crystal's structure, and relaxing or resizing it with learned potentials"}, "ground_state": {"method": "r²SCAN", "program": "our DFT code", "energy_above_hull_meV_per_atom": 0, "magnetic_order": "none"}, "run_times": {"this_property": ["Our DFT code, r²SCAN single point with Bader charges (26 atoms, 216 k-points): 41 s on 16 vCPUs (AMD EPYC)."]}}